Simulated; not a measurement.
{"formula": "La3CuAl3Sn2", "space_group": "P-62m", "property": "orbital make-up of the electronic states", "method": {"name": "r²SCAN, with Löwdin's projections of the states", "program": "our DFT code", "known_error": "In our tests on 61 crystals, our DFT code and VASP agreed within 0.05 eV on a centre and 1 point on a share nine times in ten, but another choice of orbitals often changes a share by 10 to 60% of itself, and typically moves a centre by 0.1 eV, or by 0.3 for an early metal's d and 0.7 for a metal's p."}, "notes": ["Our DFT code projects the states on free atoms' orbitals, made orthogonal by Löwdin's method, and our own script averages over energy, so counts and shares are approximate.", "A shell's centre is the mean energy of the middle 80% of its filled states, over all its element's atoms, and its marks are the means around their 10% and 90% points. Its count includes its share of the bonds, so a formally empty shell has one too.", "Energies are from the Fermi level, and states are counted down to −12 eV, or −17 for La 5d, Al 3p, Sn 5s and Sn 5p. A shell may have gaps between its marks, so its centre is a mean and needn't be a level. Weight in a distant band can pull a mark far out, and the centre too.", "Densities of states are of both spins, and are converged to about 5%, except beside narrow peaks and in dips. Those at the Fermi level are averaged over about 0.1 eV, so beside a steep edge they take in its tail.", "The rest of the states lies in shells that aren't named, such as most elements' outer s, or in no orbital, as between the atoms. Most metals' empty p shells aren't projected on, so their neighbours' counts and shares take in part of that weight.", "The d shell of La is wide enough to take in part of the neighbours' states, so its weight in the filled states and at the Fermi level can be too high.", "The f shell of La is empty in the free atom, so its count is mixed in from other states, and its weight in the filled states and at the Fermi level depends much on the projection.", "These states are calculated without spin–orbit coupling, which would split Sn 5p."], "structure": {"cell": {"a": 7.591, "c": 4.5}, "sites": [["La", "3f", 0.3873, 0, 0], ["Cu", "1a", 0, 0, 0], ["Al", "3g", 0.7858, 0, 0.5], ["Sn", "2d", "1/3", "2/3", 0.5]], "relaxed_in": "r²SCAN", "starting_structure": "a guess, made by putting other elements into a known structure and scaling its cell"}, "values": {"filled_shells": {"La 5d": {"electrons_per_atom": 2.3, "centre_eV": -2.07, "lower_mark_eV": -6.1, "upper_mark_eV": -0.3}, "La 4f": {"electrons_per_atom": 0.1, "centre_eV": -1.52, "lower_mark_eV": -4.3, "upper_mark_eV": -0.2}, "Cu 3d": {"electrons_per_atom": 9.7, "centre_eV": -3.36, "lower_mark_eV": -3.9, "upper_mark_eV": -2.8}, "Al 3p": {"electrons_per_atom": 2.1, "centre_eV": -2.69, "lower_mark_eV": -6.7, "upper_mark_eV": -0.6}, "Sn 5s": {"electrons_per_atom": 1.3, "centre_eV": -7.31, "lower_mark_eV": -8.2, "upper_mark_eV": -4.3}, "Sn 5p": {"electrons_per_atom": 2.7, "centre_eV": -2.06, "lower_mark_eV": -4.5, "upper_mark_eV": -0.7}}, "states_at_the_fermi_level_per_eV_per_atom": 0.45, "mean_states_per_eV_per_atom_in_ranges_from_the_fermi_level": {"−1.5 to 0 eV": 0.64, "−0.3 to 0 eV": 0.52, "0 to 0.3 eV": 0.4, "0 to 1.5 eV": 0.54}, "shares_at_the_fermi_level_percent": {"La 5d": 48, "Al 3p": 18, "Sn 5p": 16, "La 4f": 5, "Cu 3d": 4, "Sn 5s": 1, "the rest": 8}, "states_at_the_fermi_level_per_eV_per_atom_of_its_element": {"La 5d": 0.64, "La 4f": 0.072, "Cu 3d": 0.16, "Al 3p": 0.24, "Sn 5s": 0.013, "Sn 5p": 0.33}}, "ground_state": {"method": "r²SCAN", "program": "our DFT code", "energy_above_hull_meV_per_atom": 93, "magnetic_order": "none"}, "notes_on_the_results": {"notes": ["Within 1.5 eV of the Fermi level the density of states, per eV and atom and averaged over about 0.1 eV, is highest (1.13) at −1.40 eV. It stays above half of that from −2.08 to −1.18 eV, which reaches beyond those 1.5 eV. Within 1.5 eV of the Fermi level it is lowest (0.29) at +0.40 eV."]}, "run_times": {"this_property": ["Our DFT code, r²SCAN single point with density of states (9 atoms, 288 k-points, 1,500-point k-mesh for the density of states): 19 s on 16 vCPUs (AMD EPYC)."]}}